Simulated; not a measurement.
{"material": "I4/mmm Ba₂ZrO₄(110) on C2/c Ta₂O₅(100)", "family": "junctions of semiconductors and insulators", "design": {"substrate": "Ta2O5", "film": "Ba2ZrO4", "fit": 1}, "method": "One abrupt interface between two stoichiometric slabs in vacuum, at 0 K, with the film strained to the substrate. Indices are on the axes of each space group's standard setting. Each crystal was relaxed beforehand in r²SCAN+rVV10 in VASP. The learned potential PET-MAD ranked its faces and endings, and with D3 chose the arrangement, and but for magnetic metals and some other magnets set the film's thinning and inner displacements and each slab's far face, which DFT holds as they are. r²SCAN+rVV10 in our DFT code (PAW, 480 eV, dipole correction) relaxed up to 6 Å on each side of the interface, and the same atoms of each slab alone, for up to three pairs of endings. The values are those of the pair with the highest work of separation less the cost of its two cuts, which is the potential's less what the bare slabs gain in DFT. Band edges are those of the unstrained bulk crystals in HSE06, plus any spin–orbit shift from r²SCAN in VASP, lined up by the atoms' potentials in each slab's middle, and followed to the interface along any field there.", "check_against_measurements": {"summary": "The valence offsets were compared with published measurements on 103 pairs, whatever face was measured, and the conduction offsets on 40, many of them derived from measured gaps. They were 0.91 and 0.93 eV off (root mean square). Half of the valence offsets were within 0.38 eV, but 19 missed by over 1 eV, and the worst by 3.9 eV. Sorted afterwards, those with a face that is said to be made neutral by a partly filled plane, or with a warning of a field, did no better than predicting no change, and those with a gap of over 6 eV were about 1.2 eV off. The work and the dipole are unchecked. About a fifth of the library was added after this comparison: most of its magnets, ordered alloys and semimetals, every crystal of over 24 atoms, and those with Pr, Nd or a noble gas.", "properties": {"valence offset": {"bar": "missed, with a mean error in a change of 0.92 eV, against a bar of 0.35 and 1.76 for predicting no change", "least_change_taken_as_resolved": "0.95 eV"}, "conduction offset": {"bar": "missed, with a mean error in a change of 0.70 eV, against a bar of 0.35 and 1.42 for predicting no change", "least_change_taken_as_resolved": "0.95 eV"}}}, "known_limit": "Our DFT code often warns that a k-mesh, which is shifted off Γ, lacks the crystal's symmetry. For 107 bulk crystals with that warning, the HSE06 gaps were within 0.1 eV of VASP's. Its effect on the slabs is untested.", "warnings": ["This is the B form of Ta₂O₅, which is made under pressure, and not the form of usual films.", "Nothing tests how far the two crystals would react in time, or whether this interface could be grown. Other faces, endings or oxygen contents can give very different values."], "caution": "Some of these results are doubtful; see the notes after them.", "substrate": {"formula": "Ta2O5", "space_group": "C2/c", "lattice_lengths_A": [12.798, 4.838, 5.511], "face": "(100)", "cells_in_the_ending": 1, "outer_planes_before_relaxing": "O₂, Ta₂ at 0.8 Å, O₂ at 1.2 Å, O₂ at 2.5 Å", "on_the_relaxed_bare_face": "each element's outermost atom lies at a depth of 0.0 Å for O and 0.8 Å for Ta", "hse06_gap_eV": 4.69, "r2scan_rvv10_gap_without_spin_orbit_coupling_eV": 3.68, "spin_orbit_coupling_included": true, "bare_ionisation_energy_eV": 8.89, "bare_electron_affinity_eV": 4.2}, "film": {"formula": "Ba2ZrO4", "space_group": "I4/mmm", "lattice_lengths_A": [4.182, 4.182, 13.431], "face": "(110)", "cells_in_the_ending": 1, "outer_planes_before_relaxing": "O, Ba₂ZrO₂ at 1.5 Å, O₂ at 3.0 Å (the cut goes through a plane of O₂, and leaves it partly filled, with O)", "on_the_relaxed_bare_face": "each element's outermost atom lies at a depth of 0.0 Å for O, 1.1 Å for Zr and 1.1 Å for Ba", "note": "The lattice lengths are the unstrained crystal's, and the bare levels the strained film's.", "hse06_gap_eV": 4.61, "r2scan_rvv10_gap_without_spin_orbit_coupling_eV": 3.61, "spin_orbit_coupling_included": true, "bare_ionisation_energy_eV": 6.24, "bare_electron_affinity_eV": 1.63}, "fit": "2 cells of Ba₂ZrO₄(110) on 3 of Ta₂O₅(100), with [1-1-1] along [011], in 80.0 Å² and 224 atoms; the film is strained by +1.9% and −1.2% in the plane and −0.2% along its normal", "values": {"valence_offset_eV": 0.59, "conduction_offset_eV": 0.51, "work_of_separation_J_per_m2": 1.51, "shortest_distance_across_A": 1.95, "interface_dipole_eV": -2.06, "alignment": "staggered (type II), with the lower conduction edge in Ta₂O₅ and the higher valence edge in Ba₂ZrO₄"}, "standard_errors": {}, "definitions": {"valence_offset_eV": "The film's valence edge less the substrate's.", "conduction_offset_eV": "The film's conduction edge less the substrate's.", "work_of_separation_J_per_m2": "The energy to part the interface into two relaxed slabs, with the film still strained.", "shortest_distance_across_A": "The shortest distance between an atom of the substrate and one of the film.", "interface_dipole_eV": "How far joining raises the film's levels against the substrate's, from where a common vacuum level puts them."}, "search": ["the learned potential PET-MAD, with D3's dispersion, relaxed 32 placings, and has a work of separation of 1.44 J/m² for this one", "Ta₂O₅ ends, before relaxing and in one cell of its face, in O₂, Ta₂ at 0.8 Å, O₂ at 1.2 Å, O₂ at 2.5 Å", "Ba₂ZrO₄ ends, before relaxing and in one cell of its face, in O, Ba₂ZrO₂ at 1.5 Å, O₂ at 3.0 Å (the cut goes through a plane of O₂, and leaves it partly filled, with O)"], "other_endings": [], "bonding": "shortest distance across 1.95 Å (O–Ta, the film's atom first); contacts within 1.17 times their covalent radii and 0.7 Å of both atoms' shortest: O–Ta 3.8 per nm² at 1.95–2.03 Å, Zr–O 1.3 per nm² at 2.12 Å, Ba–O 8.8 per nm² at 2.67–3.04 Å", "structure": {"cell_A": [[4.838, 5.511, 0.0], [-9.676, 5.511, 0.0], [0.0, 0.0, 53.76]], "symbols": "O O Ta Ta O O O O O O Ta Ta O O O O Ta Ta O O O O O O Ta Ta O O O O Ta Ta O O O O O O Ta Ta O O O O Ta Ta O O O O O O Ta Ta O O O O Ta Ta O O O O O O Ta Ta O O O O Ta Ta O O O O O O Ta Ta O O O O Ta Ta O O O O O O Ta Ta O O O O Ta Ta O O O O O O Ta Ta O O O O Ta Ta O O O O O O Ta Ta O O O Ba Ba Zr O O O O Ba Ba Zr O O O O Ba Ba Zr O O O O Ba Ba Zr O O O O Ba Ba Zr O O O O Ba Ba Zr O O O O Ba Ba Zr O O O O Ba Ba Zr O O O O Ba Ba Zr O O O O Ba Ba Zr O O O O Ba Ba Zr O O O O Ba Ba Zr O O O O Ba Ba Zr O O O O Ba Ba Zr O O O", "substrate_atoms": 126, "positions_from_the_learned_potential_A": [[-4.7, 10.65, 7.43], [-0.15, 7.9, 7.42], [-3.76, 9.16, 8.23], [-1.08, 6.4, 8.23], [-2.57, 7.63, 8.24], [-7.12, 4.88, 8.24], [-0.5, 6.5, 10.03], [-4.35, 9.25, 10.03], [-2.14, 8.37, 11.37], [-2.7, 5.62, 11.37], [-1.19, 6.85, 11.76], [-3.64, 9.61, 11.76], [-5.19, 5.05, 12.58], [-4.49, 7.8, 12.58], [-2.07, 6.73, 13.68], [-2.77, 9.49, 13.68], [-6.07, 4.94, 14.5], [-3.61, 7.7, 14.5], [-5.11, 3.41, 14.88], [-4.56, 6.17, 14.88], [-2.88, 8.06, 16.23], [-6.8, 5.3, 16.23], [-4.56, 9.95, 17.57], [-0.27, 7.19, 17.57], [-3.61, 8.42, 17.96], [-1.23, 5.66, 17.96], [-2.77, 6.63, 18.78], [-2.07, 9.39, 18.78], [-4.5, 8.32, 19.9], [-0.37, 5.55, 19.85], [-3.6, 6.53, 20.62], [-5.96, 3.79, 20.86], [-7.51, 4.98, 21.12], [-2.12, 7.77, 21.13], [-5.39, 4.11, 22.63], [-4.39, 7.01, 22.32], [-2.13, 5.88, 23.75], [-2.38, 8.52, 24.41], [-5.87, 4.38, 24.6], [-3.6, 7.1, 24.0], [0.17, 8.04, 25.35], [-9.54, 5.49, 25.17], [0.14, 5.14, 7.43], [-4.99, 7.9, 7.42], [1.07, 3.65, 8.23], [-5.92, 6.4, 8.23], [-7.41, 7.63, 8.24], [2.56, 4.88, 8.24], [-5.33, 6.5, 10.03], [0.49, 3.74, 10.03], [-6.98, 8.37, 11.37], [-7.54, 5.62, 11.37], [-6.03, 6.85, 11.76], [1.2, 4.09, 11.76], [-5.19, 10.56, 12.58], [0.35, 2.29, 12.58], [-6.91, 6.73, 13.68], [2.07, 3.98, 13.68], [3.61, 4.94, 14.5], [1.23, 2.19, 14.5], [-5.11, 8.93, 14.88], [0.27, 0.66, 14.88], [1.96, 2.55, 16.23], [2.88, 5.3, 16.23], [0.27, 4.44, 17.57], [-5.11, 7.19, 17.57], [1.23, 2.91, 17.96], [-6.07, 5.66, 17.96], [-7.6, 6.63, 18.78], [2.77, 3.88, 18.78], [0.33, 2.77, 19.87], [-5.17, 5.54, 19.92], [-8.44, 6.5, 20.66], [-6.0, 9.29, 20.8], [2.12, 4.99, 21.07], [-7.02, 7.76, 21.11], [-5.49, 9.64, 22.56], [0.46, 1.25, 22.44], [-7.08, 5.82, 24.49], [2.18, 2.91, 24.0], [3.58, 4.14, 24.49], [0.97, 1.46, 24.2], [-4.92, 8.2, 24.98], [0.12, 5.39, 24.91], [-4.7, 5.14, 7.43], [-0.15, 2.39, 7.42], [-3.76, 3.65, 8.23], [-1.08, 0.89, 8.23], [-2.57, 2.12, 8.24], [-2.28, 4.88, 8.24], [-0.5, 0.99, 10.03], [-4.35, 3.74, 10.03], [-2.14, 2.86, 11.37], [2.14, 5.62, 11.37], [-1.19, 1.34, 11.76], [-3.64, 4.09, 11.76], [-0.35, 5.05, 12.58], [0.35, 7.8, 12.58], [-2.07, 1.22, 13.68], [-2.77, 3.98, 13.68], [-1.23, 4.94, 14.5], [-3.61, 2.19, 14.5], [-0.27, 3.41, 14.88], [0.27, 6.17, 14.88], [-2.88, 2.55, 16.23], [-1.96, 5.3, 16.23], [-4.56, 4.44, 17.57], [-0.27, 1.68, 17.57], [-3.61, 2.91, 17.96], [3.61, 5.66, 17.96], [2.07, 6.63, 18.78], [-2.07, 3.88, 18.78], [-4.47, 2.82, 19.91], [4.5, 5.54, 19.91], [1.17, 6.48, 20.62], [-1.24, 3.7, 20.61], [-2.68, 4.99, 21.1], [-2.15, 2.2, 21.11], [-0.34, 4.07, 22.28], [0.38, 6.87, 22.34], [2.61, 5.93, 24.23], [-2.63, 3.1, 23.88], [-1.12, 4.28, 23.93], [1.1, 7.0, 24.05], [-0.3, 2.71, 24.96], [-4.33, 5.62, 24.93], [-5.43, 4.47, 46.34], [3.18, 6.42, 45.25], [-7.77, 4.75, 45.25], [2.48, 2.96, 45.29], [0.87, 1.67, 45.33], [-5.16, 8.82, 45.3], [-6.41, 6.7, 43.88], [-5.21, 3.92, 43.62], [-5.29, 8.97, 42.29], [0.85, 1.86, 42.3], [-5.87, 5.46, 42.33], [-7.79, 4.58, 42.34], [3.34, 6.28, 42.35], [-5.25, 4.05, 40.83], [-6.46, 6.81, 40.83], [3.19, 6.23, 39.35], [-7.63, 4.62, 39.35], [-7.06, 8.18, 39.35], [0.69, 1.82, 39.35], [-5.14, 9.04, 39.35], [-6.46, 6.81, 37.87], [-5.25, 4.05, 37.88], [-5.28, 8.99, 36.4], [0.83, 1.87, 36.4], [-5.85, 5.43, 36.4], [-7.77, 4.57, 36.4], [3.33, 6.29, 36.4], [-5.25, 4.05, 34.92], [-6.46, 6.81, 34.92], [3.19, 6.23, 33.45], [-7.63, 4.62, 33.45], [-7.06, 8.18, 33.45], [0.69, 1.82, 33.45], [-5.14, 9.04, 33.45], [-6.46, 6.81, 31.97], [-5.25, 4.05, 31.97], [-5.22, 8.98, 30.64], [0.83, 1.88, 30.53], [-5.89, 5.4, 30.47], [-7.8, 4.59, 30.67], [3.35, 6.35, 30.68], [-5.23, 3.89, 29.15], [-6.52, 6.56, 28.89], [-1.55, 1.24, 27.04], [-8.11, 4.79, 27.46], [-6.92, 8.31, 27.74], [0.88, 1.91, 27.59], [-4.94, 8.57, 28.08], [-5.86, 4.35, 26.53], [1.82, 4.47, 46.34], [-4.08, 6.42, 45.25], [-0.52, 4.75, 45.25], [-4.77, 2.96, 45.29], [-1.54, 7.19, 45.33], [-2.74, 3.31, 45.3], [0.84, 6.7, 43.88], [2.05, 3.92, 43.62], [-2.87, 3.46, 42.29], [-1.57, 7.37, 42.3], [1.39, 5.46, 42.33], [-0.54, 4.58, 42.34], [-3.92, 6.28, 42.35], [2.01, 4.05, 40.83], [0.8, 6.81, 40.83], [-4.07, 6.23, 39.35], [-0.38, 4.62, 39.35], [-4.64, 2.67, 39.35], [-1.73, 7.33, 39.35], [-2.72, 3.53, 39.35], [0.8, 6.81, 37.87], [2.01, 4.05, 37.88], [-2.86, 3.48, 36.4], [-1.59, 7.38, 36.4], [1.41, 5.43, 36.4], [-0.52, 4.57, 36.4], [-3.93, 6.29, 36.4], [2.01, 4.05, 34.92], [0.8, 6.81, 34.92], [-4.07, 6.23, 33.45], [-0.38, 4.62, 33.45], [-4.64, 2.67, 33.45], [-1.73, 7.33, 33.45], [-2.72, 3.53, 33.45], [0.8, 6.81, 31.97], [2.01, 4.05, 31.97], [-2.84, 3.5, 30.45], [-1.6, 7.35, 30.49], [1.47, 5.51, 30.45], [-0.46, 4.62, 30.42], [-3.95, 6.24, 30.53], [2.14, 3.99, 29.15], [1.02, 6.71, 28.78], [-3.99, 6.18, 27.59], [-0.3, 4.65, 27.5], [-4.8, 2.77, 27.52], [-1.52, 7.01, 27.77], [-2.81, 3.53, 27.58], [2.74, 4.21, 26.26]], "relaxed_positions_A": [[-4.7, 10.65, 7.43], [-0.15, 7.9, 7.42], [-3.76, 9.16, 8.23], [-1.08, 6.4, 8.23], [-2.57, 7.63, 8.24], [-7.12, 4.88, 8.24], [-0.5, 6.5, 10.03], [-4.35, 9.25, 10.03], [-2.14, 8.37, 11.37], [-2.7, 5.62, 11.37], [-1.19, 6.85, 11.76], [-3.64, 9.61, 11.76], [-5.19, 5.05, 12.58], [-4.49, 7.8, 12.58], [-2.07, 6.73, 13.68], [-2.77, 9.49, 13.68], [-6.07, 4.94, 14.5], [-3.61, 7.7, 14.5], [-5.11, 3.41, 14.88], [-4.56, 6.17, 14.88], [-2.88, 8.06, 16.23], [-6.8, 5.3, 16.23], [-4.56, 9.95, 17.57], [-0.27, 7.19, 17.57], [-3.61, 8.42, 17.96], [-1.23, 5.66, 17.96], [-2.77, 6.63, 18.78], [-2.07, 9.39, 18.78], [-4.49, 8.33, 19.89], [-0.37, 5.55, 19.84], [-3.61, 6.53, 20.63], [-5.98, 3.81, 20.82], [-7.5, 5.01, 21.13], [-2.13, 7.77, 21.12], [-5.35, 4.09, 22.59], [-4.4, 7.02, 22.32], [-2.13, 5.95, 23.72], [-2.38, 8.58, 24.43], [-5.83, 4.45, 24.51], [-3.6, 7.17, 23.98], [0.23, 8.01, 25.33], [-9.52, 5.47, 25.11], [0.14, 5.14, 7.43], [-4.99, 7.9, 7.42], [1.07, 3.65, 8.23], [-5.92, 6.4, 8.23], [-7.41, 7.63, 8.24], [2.56, 4.88, 8.24], [-5.33, 6.5, 10.03], [0.49, 3.74, 10.03], [-6.98, 8.37, 11.37], [-7.54, 5.62, 11.37], [-6.03, 6.85, 11.76], [1.2, 4.09, 11.76], [-5.19, 10.56, 12.58], [0.35, 2.29, 12.58], [-6.91, 6.73, 13.68], [2.07, 3.98, 13.68], [3.61, 4.94, 14.5], [1.23, 2.19, 14.5], [-5.11, 8.93, 14.88], [0.27, 0.66, 14.88], [1.96, 2.55, 16.23], [2.88, 5.3, 16.23], [0.27, 4.44, 17.57], [-5.11, 7.19, 17.57], [1.23, 2.91, 17.96], [-6.07, 5.66, 17.96], [-7.6, 6.63, 18.78], [2.77, 3.88, 18.78], [0.33, 2.77, 19.88], [-5.16, 5.55, 19.91], [-8.48, 6.55, 20.81], [-5.99, 9.31, 20.77], [2.12, 5.0, 21.07], [-7.0, 7.78, 21.09], [-5.44, 9.67, 22.53], [0.57, 1.3, 22.57], [-7.0, 5.85, 24.36], [2.13, 3.09, 23.96], [3.62, 4.22, 24.44], [1.06, 1.62, 24.48], [-4.97, 8.21, 24.97], [0.15, 5.41, 24.83], [-4.7, 5.14, 7.43], [-0.15, 2.39, 7.42], [-3.76, 3.65, 8.23], [-1.08, 0.89, 8.23], [-2.57, 2.12, 8.24], [-2.28, 4.88, 8.24], [-0.5, 0.99, 10.03], [-4.35, 3.74, 10.03], [-2.14, 2.86, 11.37], [2.14, 5.62, 11.37], [-1.19, 1.34, 11.76], [-3.64, 4.09, 11.76], [-0.35, 5.05, 12.58], [0.35, 7.8, 12.58], [-2.07, 1.22, 13.68], [-2.77, 3.98, 13.68], [-1.23, 4.94, 14.5], [-3.61, 2.19, 14.5], [-0.27, 3.41, 14.88], [0.27, 6.17, 14.88], [-2.88, 2.55, 16.23], [-1.96, 5.3, 16.23], [-4.56, 4.44, 17.57], [-0.27, 1.68, 17.57], [-3.61, 2.91, 17.96], [3.61, 5.66, 17.96], [2.07, 6.63, 18.78], [-2.07, 3.88, 18.78], [-4.48, 2.83, 19.88], [4.49, 5.57, 19.92], [1.16, 6.49, 20.61], [-1.24, 3.7, 20.6], [-2.68, 5.0, 21.09], [-2.15, 2.2, 21.1], [-0.33, 4.09, 22.26], [0.34, 6.88, 22.29], [2.65, 6.01, 24.19], [-2.7, 3.17, 23.76], [-1.16, 4.31, 23.88], [1.11, 7.02, 23.99], [-0.44, 2.8, 24.98], [-4.29, 5.66, 24.9], [-5.4, 4.43, 46.22], [3.21, 6.38, 45.13], [-7.74, 4.71, 45.14], [2.52, 2.92, 45.18], [0.9, 1.63, 45.21], [-5.13, 8.78, 45.19], [-6.38, 6.66, 43.76], [-5.18, 3.88, 43.5], [-5.26, 8.93, 42.18], [0.88, 1.82, 42.18], [-5.84, 5.42, 42.21], [-7.76, 4.54, 42.22], [3.37, 6.24, 42.23], [-5.22, 4.01, 40.71], [-6.43, 6.77, 40.71], [3.22, 6.19, 39.24], [-7.6, 4.58, 39.24], [-7.03, 8.14, 39.23], [0.72, 1.78, 39.24], [-5.11, 9.0, 39.23], [-6.43, 6.77, 37.76], [-5.22, 4.01, 37.76], [-5.25, 8.95, 36.28], [0.86, 1.83, 36.28], [-5.82, 5.39, 36.28], [-7.74, 4.53, 36.28], [3.36, 6.25, 36.28], [-5.22, 4.01, 34.81], [-6.43, 6.77, 34.81], [3.22, 6.19, 33.33], [-7.6, 4.58, 33.33], [-7.03, 8.14, 33.33], [0.72, 1.78, 33.33], [-5.11, 9.0, 33.33], [-6.43, 6.77, 31.85], [-5.22, 4.01, 31.86], [-5.21, 8.92, 30.55], [0.87, 1.81, 30.54], [-5.89, 5.35, 30.37], [-7.79, 4.54, 30.6], [3.39, 6.2, 30.37], [-5.24, 3.88, 29.05], [-6.69, 6.57, 28.83], [-1.52, 1.22, 27.01], [-8.03, 4.71, 27.31], [-6.8, 8.29, 27.57], [1.47, 1.76, 26.46], [-4.89, 8.53, 28.0], [-5.79, 4.35, 26.46], [1.85, 4.43, 46.22], [-4.05, 6.38, 45.13], [-0.48, 4.71, 45.14], [-4.74, 2.92, 45.18], [-1.51, 7.15, 45.21], [-2.71, 3.27, 45.19], [0.87, 6.66, 43.76], [2.08, 3.88, 43.5], [-2.84, 3.42, 42.18], [-1.54, 7.33, 42.18], [1.42, 5.42, 42.21], [-0.5, 4.54, 42.22], [-3.89, 6.24, 42.23], [2.04, 4.01, 40.71], [0.83, 6.77, 40.71], [-4.04, 6.19, 39.24], [-0.35, 4.58, 39.24], [-4.61, 2.63, 39.23], [-1.7, 7.29, 39.24], [-2.69, 3.49, 39.23], [0.83, 6.77, 37.76], [2.04, 4.01, 37.76], [-2.83, 3.44, 36.28], [-1.56, 7.34, 36.28], [1.44, 5.39, 36.28], [-0.49, 4.53, 36.28], [-3.9, 6.25, 36.28], [2.04, 4.01, 34.81], [0.83, 6.77, 34.81], [-4.04, 6.19, 33.33], [-0.35, 4.58, 33.33], [-4.61, 2.63, 33.33], [-1.7, 7.29, 33.33], [-2.69, 3.49, 33.33], [0.83, 6.77, 31.85], [2.04, 4.01, 31.86], [-2.84, 3.46, 30.36], [-1.59, 7.3, 30.42], [1.45, 5.42, 30.32], [-0.49, 4.62, 30.37], [-3.98, 6.23, 30.37], [1.9, 3.8, 28.96], [1.02, 6.65, 28.65], [-3.95, 6.12, 27.54], [-0.3, 4.68, 27.36], [-4.77, 2.74, 27.44], [-1.51, 7.0, 27.68], [-2.77, 3.49, 27.56], [2.8, 4.35, 26.25]], "largest_force_eV_per_A": 0.068}, "notes_on_the_results": {"warnings": ["Ba₂ZrO₄'s bare levels, and so the dipole, are those of its partly filled plane, and may be far from a real surface's. So may the line-up, where the crystals hardly bond.", "The joined cell has rearranged, moving an atom of O in Ba₂ZrO₄ by 1.2 Å, and another search could end elsewhere."]}, "run_times": ["structure search with the learned potential PET-MAD and D3 (224 atoms): 806 s on 16 vCPUs (AMD EPYC).", "r²SCAN+rVV10 potentials and edges of a bulk crystal in our DFT code, 2 runs (7 to 14 atoms): 8 to 9 s each on 16 vCPUs (AMD EPYC, Intel Xeon).", "HSE06 band edges of a bulk crystal in our DFT code, 2 runs (7 to 14 atoms): 9 to 10 s each on 16 vCPUs (AMD EPYC).", "r²SCAN+rVV10 relaxation of a slab in our DFT code, 3 runs (98 to 224 atoms): 59 to 1,480 s each on 16 vCPUs (AMD EPYC, Intel Xeon).", "r²SCAN+rVV10 single point of a slab in our DFT code, 3 runs (98 to 224 atoms): 55 to 272 s each on 16 vCPUs (AMD EPYC)."]}